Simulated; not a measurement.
{"formula": "Ca3RuO6", "space_group": "P2_1/c", "property": "orbital make-up of the electronic states", "method": {"name": "r²SCAN, with Löwdin's projections of the states", "program": "our DFT code", "known_error": "In our tests on 61 crystals, our DFT code and VASP agreed within 0.05 eV on a centre and 1 point on a share nine times in ten, but another choice of orbitals often changes a share by 10 to 60% of itself, and typically moves a centre by 0.1 eV, or by 0.3 for an early metal's d and 0.7 for a metal's p."}, "notes": ["Our DFT code projects the states on free atoms' orbitals, made orthogonal by Löwdin's method, and our own script averages over energy, so counts and shares are approximate.", "A shell's centre is the mean energy of the middle 80% of its filled states, over all its element's atoms, and its marks are the means around their 10% and 90% points. Its count includes its share of the bonds, so a formally empty shell has one too.", "What a shell has below the lowest energy that is counted, as in the 2s bands of N, O and F, is left out, so its count can be short.", "Energies are from the Fermi level, and states are counted down to −12 eV. A shell may have gaps between its marks, so its centre is a mean and needn't be a level. Weight in a distant band can pull a mark far out, and the centre too.", "Densities of states are of both spins, and are converged to about 5%, except beside narrow peaks and in dips. Those at the Fermi level are averaged over about 0.1 eV, so beside a steep edge they take in its tail.", "The rest of the states lies in shells that aren't named, such as most elements' outer s, or in no orbital, as between the atoms. Most metals' empty p shells aren't projected on, so their neighbours' counts and shares take in part of that weight.", "The empty d shell of Ca is projected on for the shares, and not for the counts.", "The d shell of Ca is wide enough to take in part of the neighbours' states, so its weight at the Fermi level can be too high.", "The remaining notes are on the crystal's structure and ground state.", "Without a U, r²SCAN can turn an insulating oxide or halide with moments into a metal.", "r²SCAN can give a metal moments that are too large, or that the real one lacks, and can choose the wrong order."], "caution": "The crystal's structure or ground state is in some doubt; see the notes after the results.", "structure": {"cell": {"a": 5.511, "b": 5.788, "c": 9.641, "beta": 124.73}, "sites": [["Ca", "2a", 0, 0, 0], ["Ca", "4e", 0.2657, 0.0632, 0.7461], ["Ru", "2d", 0.5, 0, 0.5], ["O", "4e", 0.1592, 0.0478, 0.2749], ["O", "4e", 0.2735, 0.6791, 0.0555], ["O", "4e", 0.4009, 0.2242, 0.0688]], "relaxed_in": "r²SCAN", "starting_structure": "a guess, made by putting other elements into another crystal's structure, and relaxing or resizing it with learned potentials"}, "values": {"filled_shells": {"Ru 4d": {"electrons_per_atom": 5.4, "centre_eV": -4.85, "lower_mark_eV": -5.8, "upper_mark_eV": -0.6}, "O 2p": {"electrons_per_atom": 5.1, "centre_eV": -2.51, "lower_mark_eV": -5.2, "upper_mark_eV": -1.0}}, "states_at_the_fermi_level_per_eV_per_atom": 0.38, "mean_states_per_eV_per_atom_in_ranges_from_the_fermi_level": {"−1.5 to 0 eV": 0.62, "−0.3 to 0 eV": 0.48, "0 to 0.3 eV": 0.33, "0 to 1.5 eV": 0.25}, "shares_at_the_fermi_level_percent": {"O 2p": 55, "Ru 4d": 38, "Ca 3d": 4, "the rest": 3}, "states_at_the_fermi_level_per_eV_per_atom_of_its_element": {"Ca 3d": 0.046, "Ru 4d": 1.44, "O 2p": 0.35}}, "ground_state": {"method": "r²SCAN", "program": "our DFT code", "energy_above_hull_meV_per_atom": 8, "magnetic_order": "ferromagnetic"}, "notes_on_the_results": {"notes": ["Within 1.5 eV of the Fermi level the density of states, per eV and atom and averaged over about 0.1 eV, is highest (1.44) at −1.40 eV. It stays above half of that from −2.38 to −0.98 eV. Unaveraged, it is under 0.002, as in a gap or a very light band, from about +0.33 to +0.68 eV.", "The remaining notes are on the crystal's structure and ground state.", "The ground state leaves out spin–orbit coupling, which is strong on Ru, and can change or remove the moments, and with them the order and any gap."]}, "run_times": {"this_property": ["Our DFT code, r²SCAN single point with density of states, 2 runs (20 atoms, 210 k-points, 1,296-point k-mesh for the density of states, spin-polarised): 2.5 to 2.6 min each on 16 vCPUs (AMD EPYC).", "Of these, the runs added for the analysis of the shells (methods run: r²SCAN) used 40 vCPU-minutes.", "Of these, the runs added for the analysis of the Fermi level (methods run: r²SCAN) used 42 vCPU-minutes.", "A calculation may also rest on runs that weren't added for it."]}}